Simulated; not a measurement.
{"formula": "Sc2Ni6B", "space_group": "R-3m", "property": "plasma frequency and Fermi velocity", "method": {"name": "r²SCAN", "program": "The DFT code and BoltzTraP2 26.3.1", "known_error": "In our tests on 28 metals, its plasma frequencies missed the measured ones by 13% in the median and were mostly too high, most of all in the magnets Fe and FeSn, at 1.7 and 2.6 times the measured."}, "notes": ["BoltzTraP2 interpolated the bands from 1469 irreducible k-points. The sums over the Fermi surface are at 300 K, without spin–orbit coupling. The plasma frequency is Drude's, unscreened. All electrons are taken to have one mean free path λ, which isn't calculated. Correlations that make electrons heavier are left out."], "structure": {"cell": {"a": 5.232, "c": 13.399}, "sites": [["Sc", "6c", 0, 0, 0.2545], ["Ni", "18h", 0.1616, 0.8384, 0.5768], ["B", "3a", 0, 0, 0]], "relaxed_in": "r²SCAN", "starting_structure": "a guess, made by putting other elements into a known structure and scaling its cell"}, "values": {"plasma_frequency_eV": 2.93, "rms_fermi_velocity_1e5_m_per_s": 2.93, "resistivity_times_mean_free_path_1e-16_ohm_m2": 18.1, "lowest_plasma_frequency_eV": 2.49, "highest_plasma_frequency_eV": 3.64, "resistivity_times_mean_free_path_along_best_axis_1e-16_ohm_m2": 11.9, "resistivity_times_mean_free_path_along_worst_axis_1e-16_ohm_m2": 24.4}, "ground_state": {"method": "r²SCAN", "program": "dft", "energy_above_hull_meV_per_atom": 0, "magnetic_order": "none"}, "notes_on_the_results": {"notes": ["The plasma frequency is 2.49 eV in the ab plane and 3.64 along c, with a root mean square of 2.93. On their own k-mesh, these sums have 0.45 states per eV and atom at the Fermi level.", "The resistivity times λ is 24.4 × 10⁻¹⁶ Ω m² in the ab plane and 11.9 along c, with a harmonic mean of 18.1."]}, "run_times": {"this_property": ["r²SCAN single point with band energies (9 atoms, 432 k-points, bands at 85 k-points): 11 s on 4 vCPUs (AMD EPYC).", "r²SCAN single point with band energies, 7 runs (9 atoms, 432 k-points): from 5 s (bands at 198 k-points) to 33 s (bands at 320 k-points) on 16 vCPUs, summing to 94 s.", "BoltzTraP2, band interpolation and Boltzmann transport, 4 runs (9 atoms, 6 bands): from 3 s (85 irreducible k-points) to 13 s (1,469 irreducible k-points) on 4 vCPUs (Intel Xeon), summing to 23 s.", "Together these used 27 vCPU-minutes."]}}